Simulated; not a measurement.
{"film": "amorphous InGaZnO₄", "defect": "an added N₂ molecule", "series": "N₂ molecules in amorphous InGaZnO₄, from site to site", "method": "Plane-wave PAW DFT in our DFT code, at the one k-point (¼, ¼, ¼) and at the film's own fixed lattice. r²SCAN found the structures, with the middle of a smooth cutoff at 330 eV in the searches and then at 540 eV. HSE06, DD-PBE0 and HISS are single points at those structures, at 510 eV. DD-PBE0 has 1/ε∞ = 0.276 of exact exchange, by the film's calculated ε∞, and HISS is a double range-separated hybrid. An even number of electrons was relaxed without spin, and then tested for a lower magnetic state in r²SCAN, but not in the hybrids. \"HSE06, relaxed\" is no single point, but has each structure converged again in HSE06. At each charge DFT relaxed starting structures about the site. Where a first round of those gave a form of the wanted sort, with an even number of electrons, a learned potential proposed more. The lowest form of that sort was taken, which needn't be the lowest in the cell. Where hops were searched, it then settled, step by step, into any lower minimum that it reaches with its charge kept, either over less than 0.2 eV or, if that minimum is no hop away, by a way no higher than its lowest hop. The film wasn't annealed about it. Only whole, neutral N₂ was searched. The first starts lay within about 3.5 Å of the chosen O, and were followed wherever they relaxed to. No dispersion correction was added, which would lower a molecule's energy in the film. Its turning and rattling are treated as harmonic vibrations, which is crude in a wide void. A formation energy counts from the free molecule at rest. The edges are from a 2×2×2 mesh through Γ. Electrons that spread over more than a quarter of the atoms are the band's, and give no value. Atoms' charges and spins, lengths and harmonic wavenumbers are r²SCAN's, the last with all but the defect's own atoms held. A free energy adds the ideal gases, those atoms' modes and an O₂'s spin states, less the chosen O's three modes for each O of the film that those atoms include or replace, and no other change in the film's vibrations or edges. To see whether the glass itself had relaxed, each of r²SCAN's forms was undone and relaxed, which can miss a gain. A form one hop away wasn't, and may include one. It's the end of a hop that was recorded, and others may end lower. In, Ga and Zn count as bonded to O, F or N within 2.65, 2.35 and 2.5 Å, and to Cl within 0.35 more. Two anions are bonded within 2.1 Å, or 2.3 with Cl. A metal's count of O leaves out an added O₂. Its bond to O is broken or made if it passes that length by 0.15 Å on both sides. Coordinates are in Å from the middle of the defect's anions, or from the O that has most of a lone hole, as are a form's distances to the chosen site and to other forms. The film's change leaves out any atom that is added or taken out, with its bonds.", "film's_making": "The film is modelled by 8 cubic, periodic and stoichiometric cells of 168 atoms, with no surface and no hydrogen of their own. A learned potential cooled each from a melt, at 10 K/ps from 1,900 to 700 K, at no pressure. r²SCAN relaxed the cells to zero pressure, though a cube keeps a shear stress of about 1 GPa, and aged them: it put a vacancy (neutral, and +2) or a proton at each O, or a hydride beside each metal atom, relaxed, undid that and relaxed again, and kept any form that was over 0.04 eV lower with no O–O or metal–metal bond. A wider search can still find lower ones. A sputtered or ALD film isn't made so, and its structure may differ.", "known_errors": "At 30 sites of ten such defects in three compositions, r²SCAN's search was repeated with up to twice the starts and other random shakes. Of their 55 forms, 51 kept their energy within 0.05 eV. The other four differed by 0.3 to 0.5 eV (20 to 35% of r²SCAN's mean gap), two each way, so a search can miss a lower form. In cells four times as large, relaxed again in r²SCAN at the lower cutoff and with no new search, 55 formation energies moved by 0.13 eV, and 39 levels by 0.12 (root mean squares; both about 9% of that gap). Those of charged added O, of two holes and of two trapped electrons moved by up to 0.5. At the same structures, 16 r²SCAN levels differed in VASP by 0.04 eV, and 47 formation energies by 0.08 (root mean squares; 3 and 6% of that gap).", "lab_check": "No energy or level of this defect in an amorphous film was compared with a measurement, so those and their trends with composition are unchecked.", "cell": {"atoms": "In24 Ga24 Zn24 O96", "side_Å": 12.96, "film's_density_g/cm³": 5.84}, "site": "cell 4, site 75, an O that was chosen beside its cell's widest void", "cell's_gap_eV": {"r²SCAN": 1.54, "HSE06": 2.65, "DD-PBE0": 3.6, "HISS": 3.55, "HSE06, relaxed": 2.73}, "charges": [{"charge": "0", "starting_structures": "24", "it_is": "an N₂ molecule", "bonds": ["N–N at 1.093 Å"], "its_anions": [{"atom": "N", "its_metals_(and_how_many_O_each_has)": "none", "Bader_charge_e": -0.08}, {"atom": "N", "its_metals_(and_how_many_O_each_has)": "none", "Bader_charge_e": 0.02}], "from_the_chosen_site_Å": 2.6, "film's_change": {"furthest_move": "O by 0.42 Å"}, "atoms_within_3.5_Å_xyz": "N -0.51 -0.07 -0.19; N 0.51 0.07 0.19; O -0.17 -1.31 2.36; O -1.68 2.20 0.30; O 1.59 -1.41 -1.85; In -3.03 0.74 -0.08; O 0.29 1.70 2.65; In 1.32 0.31 -2.89; O 2.28 1.56 -1.62; Zn 2.77 -1.77 -0.47; In 0.24 -2.99 -1.58; O -0.63 1.28 -3.08; O -1.78 -2.94 -0.65", "its_own_atoms'_wavenumbers_cm⁻¹": [2400, 238, 213, 182, 156, 89], "formation_energy_eV": {"r²SCAN": 0.36, "HSE06": 0.7, "DD-PBE0": 0.67, "HISS": 0.56, "HSE06, relaxed": 0.69}, "to_add_for_a_free_energy_eV": {"against": "1 bar of N₂", "100 °C": 0.58}}], "note_on_the_runs": "A run of rough relaxations has up to four, with the time of all and the steps of the longest.", "run_times": ["rough r²SCAN relaxations of a search, in our DFT code, 8 runs (168 to 170 atoms): 55 to 1,410 s each on 4 vCPUs (AMD EPYC, Intel Xeon).", "relaxations with a learned potential, and not DFT (170 atoms): 7 s on one shared H100.", "r²SCAN relaxation and single point, in our DFT code (170 atoms): 329 s on 8 vCPUs (Intel Xeon).", "single points in HSE06, DD-PBE0, HISS, with the search for lower states, in our DFT code (170 atoms): 68 s on one H100.", "HSE06 relaxation and single point, in our DFT code (170 atoms): 24 s on one H100.", "r²SCAN force constants by finite differences, in our DFT code, 2 runs (168 to 170 atoms): 184 to 336 s each on 8 vCPUs (AMD EPYC).", "the molecule N₂ in each method, with its modes, in our DFT code (2 atoms): 578 s on 8 vCPUs (Intel Xeon).", "r²SCAN relaxation and single point, in our DFT code (168 atoms): 13 s on one H200.", "single points in HSE06, DD-PBE0, HISS, with the search for lower states, in our DFT code (168 atoms): 51 s on one H200.", "HSE06 relaxation and single point, in our DFT code (168 atoms): 25 s on one H200.", "single points in r²SCAN, HSE06, DD-PBE0, HISS, with the search for lower states, in our DFT code (168 atoms): 118 s on one H200.", "single points in HSE06, with the search for lower states, in our DFT code (168 atoms): 38 s on one H200."]}